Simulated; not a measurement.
{"film": "amorphous In–Zn oxide (In:Zn = 2:1)", "defect": "one added F", "series": "Added F atoms in amorphous In–Zn oxide (In:Zn = 2:1), from site to site", "method": "Plane-wave PAW DFT in our DFT code, at the one k-point (¼, ¼, ¼) and at the film's own fixed lattice. r²SCAN found the structures, with the middle of a smooth cutoff at 330 eV in the searches and then at 540 eV. HSE06, DD-PBE0 and HISS are single points at those structures, at 510 eV. DD-PBE0 has 1/ε∞ = 0.246 of exact exchange, by the film's calculated ε∞, and HISS is a double range-separated hybrid. An even number of electrons was relaxed without spin, and then tested for a lower magnetic state in r²SCAN, but not in the hybrids. \"HSE06, relaxed\" is no single point, but has each structure converged again in HSE06. At each charge DFT relaxed starting structures about the site. Where a first round of those gave a form of the wanted sort, with an even number of electrons, a learned potential proposed more. The lowest form of that sort was taken, which needn't be the lowest in the cell. Where hops were searched, it then settled, step by step, into any lower minimum that it reaches with its charge kept, either over less than 0.2 eV or, if that minimum is no hop away, by a way no higher than its lowest hop. The film wasn't annealed about it. Only the ion F⁻ was searched, between the film's atoms or in the place of an O that it pushes out. The first starts lay within about 3.5 Å of the chosen O, and were followed wherever they relaxed to. A hop moves the defect by over 1.5 Å, or changes which anions are bonded to each other. It keeps its charge all the way, and in r²SCAN has a barrier back of at least 0.15 eV. Ways on which the charge leaves for a band weren't aimed at, and don't count. A move of under 2.5 Å counts only if the ion both loses a metal and gains one. Changing places with an O was hardly searched. A hop may only cross the void that it's in, and leaving that can take several times as much, so the lowest doesn't show how mobile it is. A hop's barrier is r²SCAN's highest saddle over the start, with no zero-point energy or correction for images. Where it has several, those within 0.1 eV of that one were tested too, and some lower ones, as where its prefactor is large. Its rate adds the waiting time over any of them that lengthens the wait by a quarter or more in some method. An untested one may still be the slowest. A rate is along that one way, and counts no time in any minimum but the start. A hop's end may fall further. A single hop may be undone, so these aren't the activation energies of diffusion. Climbing-image nudged elastic bands (NEBs) ran towards the likeliest neighbouring minima. A saddle was sought at each hump, and any that converged was relaxed down both sides, until saddles, or NEBs with no hump, joined the two ends, or a few rounds had run. The lowest hops found are given, with each sort of end in turn. Rates are from harmonic transition-state theory with quantum modes and no thermal expansion, times Skodje and Truhlar's tunnelling factor for a parabolic barrier. A prefactor is one saddle's rate divided by exp(−barrier/kT), so it includes the zero-point energy, which the barrier leaves out. Every method's rate has r²SCAN's prefactor, in which any other mode within 15 cm⁻¹ of zero counts as 15. The modes are the whole cell's, at the lower cutoff. Structures and charges are r²SCAN's. A way that was still unjoined after a few rounds of NEBs was dropped, unless those put it under every joined hop, in which case more were run. In, Ga and Zn count as bonded to O, F or N within 2.65, 2.35 and 2.5 Å, and to Cl within 0.35 more. Two anions are bonded within 2.1 Å, or 2.3 with Cl. A metal's count of O leaves out an added O₂. Its bond to O is broken or made if it passes that length by 0.15 Å on both sides.", "film's_making": "The film is modelled by 8 cubic, periodic and stoichiometric cells of 168 atoms, with no surface and no hydrogen of their own. A learned potential cooled each from a melt, at 30 K/ps from 1,900 to 700 K, at no pressure. Most compositions were cooled more slowly, but those like this one then tend to crystallise. r²SCAN relaxed the cells to zero pressure, though a cube keeps a shear stress of about 1 GPa, and aged them: it put a vacancy (neutral, and +2) or a proton at each O, or a hydride beside each metal atom, relaxed, undid that and relaxed again, and kept any form that was over 0.04 eV lower with no O–O or metal–metal bond. A wider search can still find lower ones. A sputtered or ALD film isn't made so, and its structure may differ.", "known_errors": "At 14 sites of seven such defects in two compositions, r²SCAN's search was repeated with about twice the starts and paths. Two, of F and Cl in an O's place, found lower starts and hadn't ended. Of the others' 14 lowest barriers, eight stayed within 0.05 eV, and six fell, by 3 to 23%, so a lower hop is often missed. Converged again in cells four times as large, in r²SCAN at the lower cutoff, 13 barriers moved by 0.06 eV (root mean square; 4% of their mean), and one of them by about 20%. Another, which moves 26 atoms, didn't converge there. At the same structures, 94 r²SCAN barriers, none of them O₂'s, differed in VASP by 0.05 eV (root mean square; 4% of their mean), and the oxide ion's by 9%. Against the RPA at the same structures, 131 barriers of F, Cl, N₂ and the oxide ion differed by 8% in r²SCAN, 4% in HSE06, 5% in DD-PBE0 and 14% in HISS (root mean squares, over their mean of 1.3 eV). These defects' prefactors weren't tested, and nor was the harmonic approximation.", "lab_check": "We know of no measured barrier or rate that is surely this defect's, so these values are unchecked.", "cell": {"atoms": "In48 Zn24 O96", "side_Å": 13.05, "film's_density_g/cm³": 6.48}, "site": "cell 1, site 108, an O that was chosen at random, apart from its cell's others", "charges": [{"charge": "−1", "start": {"it_is": "a fluoride ion", "its_anions": [{"atom": "F", "its_metals_(and_how_many_O_each_has)": "Zn at 2.04 Å (3 O), In at 2.25 Å (4 O), Zn at 2.26 Å (4 O)", "Bader_charge_e": -0.8}]}, "search": "21 relaxations at neighbouring places, 16 NEBs and 18 saddles, some of which may be the same", "hops": [{"hop": "F moves to another place", "its_move_Å": 3.43, "its_metals": {"kept": "In", "lost": "Zn2", "gained": "In2"}, "saddles_on_the_way": 2, "film's_change": {"furthest_move": "F by 3.43 Å", "move_over_0.5_Å": "1 F, 1 O and 1 Zn", "bonds_broken": "1 Zn–O", "bonds_made": "1 In–O and 3 Zn–O"}, "saddle": {"its_unstable_mode_moves_most": "F", "its_anions": [{"atom": "F", "its_metals_(and_how_many_O_each_has)": "In at 2.09 Å (4 O), Zn at 2.41 Å (4 O), Zn at 2.41 Å (4 O)", "Bader_charge_e": -0.81}], "atoms_within_3.5_Å_of_the_moving_F_xyz": "F 0.00 0.00 0.00; In 2.08 0.18 0.11; Zn -0.46 1.00 2.14; Zn -0.57 -0.80 -2.20; O -2.09 0.33 1.22; O 1.39 -0.48 -2.04; O 1.43 0.87 2.09; In -1.96 -1.76 1.10; O -1.96 -1.83 -1.01; In -2.39 1.61 -0.67; O -0.32 -2.93 1.49; O -1.93 0.58 -2.64; O -1.03 3.16 -0.45", "imaginary_wavenumber_cm⁻¹": 106}, "end": {"it_is": "a fluoride ion", "its_anions": [{"atom": "F", "its_metals_(and_how_many_O_each_has)": "In at 2.14 Å (4 O), In at 2.25 Å (6 O), In at 2.45 Å (4 O)", "Bader_charge_e": -0.81}]}, "end_over_the_start_eV": {"r²SCAN": -0.16, "HSE06": -0.13, "DD-PBE0": -0.13, "HISS": -0.13, "HSE06, relaxed": -0.13}, "barrier_eV": {"r²SCAN": 0.41, "HSE06": 0.44, "DD-PBE0": 0.44, "HISS": 0.5, "HSE06, relaxed": 0.44}, "barrier's_range_across_methods": {"eV": 0.09, "percent_of_their_mean": 20}, "repeats": [{"method": "r²SCAN in VASP 6.6.1, with its usual PAW potentials (In_d, Ga_d, Zn, O and F), at 600 eV and at the same k-point and structures. Where a filled level lies within 0.5 eV of the conduction edge, the lower of a singlet and a triplet is taken. A charged cell's PBEsol start warns of BRMIX, as it begins from neutral atoms.", "barrier_eV": 0.4}], "zero-point_change_eV": -0.03, "rates": {"100 °C": {"prefactor_THz": 11.0, "log10_of_the_rate_per_second": {"r²SCAN": 7.4, "HSE06": 7.1, "DD-PBE0": 7.1, "HISS": 6.2, "HSE06, relaxed": 7.0}, "range_in_decades": 1.2}, "250 °C": {"prefactor_THz": 9.9, "log10_of_the_rate_per_second": {"r²SCAN": 9.0, "HSE06": 8.7, "DD-PBE0": 8.7, "HISS": 8.1, "HSE06, relaxed": 8.7}, "range_in_decades": 0.9}, "400 °C": {"prefactor_THz": 9.5, "log10_of_the_rate_per_second": {"r²SCAN": 9.9, "HSE06": 9.7, "DD-PBE0": 9.7, "HISS": 9.2, "HSE06, relaxed": 9.6}, "range_in_decades": 0.7}}}, {"hop": "F moves to another place", "its_move_Å": 4.69, "its_metals": {"kept": "none", "lost": "InZn2", "gained": "In2"}, "saddles_on_the_way": 1, "film's_change": {"furthest_move": "F by 4.69 Å", "move_over_0.5_Å": "1 F, 2 O and 1 Zn", "bonds_broken": "1 In–O", "bonds_made": "1 Zn–O"}, "saddle": {"its_unstable_mode_moves_most": "F", "its_anions": [{"atom": "F", "its_metals_(and_how_many_O_each_has)": "In at 2.21 Å (5 O), In at 2.34 Å (5 O)", "Bader_charge_e": -0.8}], "atoms_within_3.5_Å_of_the_moving_F_xyz": "F 0.00 0.00 0.00; In 2.08 -0.49 -0.54; In -1.88 -0.31 1.36; O -1.72 -1.63 -0.58; O -0.29 1.03 2.22; O 2.07 1.56 -0.03; In 0.30 2.59 0.88; O 1.45 0.15 -2.46; Zn -0.27 -2.85 -0.18; O 1.63 -2.48 0.39; In 1.67 2.22 -2.10", "imaginary_wavenumber_cm⁻¹": 96}, "end": {"it_is": "a fluoride ion", "its_anions": [{"atom": "F", "its_metals_(and_how_many_O_each_has)": "In at 2.14 Å (5 O), In at 2.18 Å (5 O)", "Bader_charge_e": -0.78}]}, "end_over_the_start_eV": {"r²SCAN": -0.22, "HSE06": -0.29, "DD-PBE0": -0.28, "HISS": -0.34, "HSE06, relaxed": -0.28}, "barrier_eV": {"r²SCAN": 0.95, "HSE06": 0.94, "DD-PBE0": 0.95, "HISS": 0.92, "HSE06, relaxed": 0.97}, "barrier's_range_across_methods": {"eV": 0.05, "percent_of_their_mean": 5}, "zero-point_change_eV": 0.01, "rates": {"100 °C": {"prefactor_THz": 0.39, "log10_of_the_rate_per_second": {"r²SCAN": -1.2, "HSE06": -1.2, "DD-PBE0": -1.2, "HISS": -0.9, "HSE06, relaxed": -1.5}, "range_in_decades": 0.6}, "250 °C": {"prefactor_THz": 0.41, "log10_of_the_rate_per_second": {"r²SCAN": 2.5, "HSE06": 2.5, "DD-PBE0": 2.5, "HISS": 2.7, "HSE06, relaxed": 2.3}, "range_in_decades": 0.4}, "400 °C": {"prefactor_THz": 0.41, "log10_of_the_rate_per_second": {"r²SCAN": 4.5, "HSE06": 4.5, "DD-PBE0": 4.5, "HISS": 4.7, "HSE06, relaxed": 4.4}, "range_in_decades": 0.3}}}], "barriers_of_the_other_hops_that_were_found,_in_r²SCAN_at_the_lower_cutoff_eV": [1.08, 1.85, 2.29, 2.6], "notes": ["r²SCAN's search also met a minimum 0.22 eV under the start, with the defect 4.7 Å away and 4 of the atoms moved by over 0.5 Å."]}], "note_on_the_runs": "A run of rough relaxations has up to four, with the time of all and the steps of the longest.", "run_times": ["rough r²SCAN relaxations of a search, in our DFT code, 6 runs (169 atoms): 167 to 1,223 s each on 4 vCPUs (AMD EPYC, Intel Xeon).", "rough r²SCAN bands, with their saddles and descents, in our DFT code, 16 runs (169 atoms): 1,301 to 7,919 s each on 4 vCPUs (AMD EPYC, Intel Xeon).", "r²SCAN saddle search and single point, in our DFT code, 2 runs (169 atoms): 388 to 466 s each on 8 vCPUs (Intel Xeon).", "single points in HSE06, DD-PBE0, HISS, with the search for lower states, in our DFT code, 4 runs (169 atoms): 38 to 39 s each on one H100.", "HSE06 saddle search and single point, in our DFT code, 2 runs (169 atoms): 31 to 35 s each on one H100.", "r²SCAN relaxation and single point, in our DFT code, 2 runs (169 atoms): 177 to 285 s each on 8 vCPUs (AMD EPYC, Intel Xeon).", "HSE06 relaxation and single point, in our DFT code, 2 runs (169 atoms): 22 s each on one H100.", "the whole cell's rough r²SCAN force constants, by finite differences, in our DFT code, 3 runs (169 atoms): 193 to 205 s each on one H100."]}